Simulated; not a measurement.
{"material": "R-3 Ba₂BiSbO₆(0001) on P6₃mc PbI₂(0001) [4H polytype]", "family": "junctions of semiconductors and insulators", "design": {"substrate": "PbI2", "film": "Ba2BiSbO6", "fit": 1}, "method": "One abrupt interface between two stoichiometric slabs in vacuum, at 0 K, with the film strained to the substrate. Indices are on the axes of each space group's standard setting. Each crystal was relaxed beforehand in r²SCAN+rVV10 in VASP. The learned potential PET-MAD ranked its faces and endings, and with D3 chose the arrangement, and but for magnetic metals and some other magnets set the film's thinning and inner displacements and each slab's far face, which DFT holds as they are. r²SCAN+rVV10 in our DFT code (PAW, 480 eV, dipole correction) relaxed up to 6 Å on each side of the interface, and the same atoms of each slab alone, for up to three pairs of endings. The values are those of the pair with the highest work of separation less the cost of its two cuts, which is the potential's less what the bare slabs gain in DFT. Band edges are those of the unstrained bulk crystals in HSE06, plus any spin–orbit shift, lined up by the atoms' potentials in each slab's middle, and followed to the interface along any field there. The spin–orbit shifts of PbI₂ and Ba₂BiSbO₆ are HSE06's own, on that build. They're how far the whole zone's edges move, against the mean potential, when the coupling is turned on.", "check_against_measurements": {"summary": "The valence offsets were compared with published measurements on 103 pairs, whatever face was measured, and the conduction offsets on 40, many of them derived from measured gaps. They were 0.91 and 0.93 eV off (root mean square). Half of the valence offsets were within 0.38 eV, but 19 missed by over 1 eV, and the worst by 3.9 eV. Sorted afterwards, those with a face that is said to be made neutral by a partly filled plane, or with a warning of a field, did no better than predicting no change, and those with a gap of over 6 eV were about 1.2 eV off. The work and the dipole are unchecked. About a fifth of the library was added after this comparison: most of its magnets, ordered alloys and semimetals, every crystal of over 24 atoms, and those with Pr, Nd or a noble gas.", "properties": {"valence offset": {"bar": "missed, with a mean error in a change of 0.92 eV, against a bar of 0.35 and 1.76 for predicting no change", "least_change_taken_as_resolved": "0.95 eV"}, "conduction offset": {"bar": "missed, with a mean error in a change of 0.70 eV, against a bar of 0.35 and 1.42 for predicting no change", "least_change_taken_as_resolved": "0.95 eV"}}}, "warnings": ["Nothing tests how far the two crystals would react in time, or whether this interface could be grown. Other faces, endings or oxygen contents can give very different values."], "caution": "Some of these results are doubtful; see the notes after them.", "substrate": {"formula": "PbI2", "space_group": "P6_3mc", "lattice_lengths_A": [4.57, 4.57, 14.122], "face": "(0001)", "cells_in_the_ending": 1, "outer_planes_before_relaxing": "I, Pb at 1.9 Å", "on_the_relaxed_bare_face": "each element's outermost atom lies at a depth of 0.0 Å for I and 1.9 Å for Pb", "hse06_gap_eV": 2.05, "r2scan_rvv10_gap_without_spin_orbit_coupling_eV": 2.59, "spin_orbit_coupling_included": true, "bare_ionisation_energy_eV": 6.45, "bare_electron_affinity_eV": 4.4}, "film": {"formula": "Ba2BiSbO6", "space_group": "R-3", "lattice_lengths_A": [6.066, 6.066, 14.669], "face": "(0001)", "cells_in_the_ending": 2, "outer_planes_before_relaxing": "Bi, Ba₂O₆ at 1.3 Å, Sb₂ at 2.4 Å", "on_the_relaxed_bare_face": "each element's outermost atom lies at a depth of 0.0 Å for Bi, 1.0 Å for O, 1.1 Å for Ba and 2.2 Å for Sb", "note": "The lattice lengths are the unstrained crystal's, and the bare levels the strained film's.", "hse06_gap_eV": 2.59, "r2scan_rvv10_gap_without_spin_orbit_coupling_eV": 2.34, "spin_orbit_coupling_included": true, "bare_ionisation_energy_eV": 3.95, "bare_electron_affinity_eV": 1.36}, "fit": "4 cells of Ba₂BiSbO₆(0001) on 7 of PbI₂(0001), with [2-1-10] along [5-4-10], in 126.6 Å² and 244 atoms; the film is strained by −0.3% and −0.3% in the plane and +0.3% along its normal", "values": {"valence_offset_eV": null, "conduction_offset_eV": null, "work_of_separation_J_per_m2": 0.21, "shortest_distance_across_A": 3.55, "interface_dipole_eV": null, "alignment": null}, "standard_errors": {"valence_offset_eV": null, "conduction_offset_eV": null, "interface_dipole_eV": null}, "definitions": {"valence_offset_eV": "The film's valence edge less the substrate's.", "conduction_offset_eV": "The film's conduction edge less the substrate's.", "work_of_separation_J_per_m2": "The energy to part the interface into two relaxed slabs, with the film still strained.", "shortest_distance_across_A": "The shortest distance between an atom of the substrate and one of the film.", "interface_dipole_eV": "How far joining raises the film's levels against the substrate's, from where a common vacuum level puts them.", "standard_errors": "Rough allowances for tied endings, a field in a slab, charge in r²SCAN's bands or a semimetal's gap on the k-mesh. They aren't statistical, and leave out the method's own error."}, "search": ["the learned potential PET-MAD, with D3's dispersion, relaxed 32 placings, and has a work of separation of 0.29 J/m² for this one", "PbI₂ ends, before relaxing and in one cell of its face, in I, Pb at 1.9 Å", "Ba₂BiSbO₆(0001) is made neutral by a partly filled outer plane, and ends, before relaxing and in 2 cells of its face, in Bi, Ba₂O₆ at 1.3 Å, Sb₂ at 2.4 Å", "this PbI₂ is the 4H polytype, with four planes of anions to a repeat"], "other_endings": [], "bonding": "shortest distance across 3.55 Å (Bi–I, the film's atom first); contacts within 1.17 times their covalent radii and 0.7 Å of both atoms' shortest: Ba–I 2.4 per nm² at 3.81–4.14 Å", "structure": {"cell_A": [[-2.285, 11.872, 0.0], [-9.139, -7.915, 0.0], [0.0, 0.0, 60.48]], "symbols": "I Pb I I Pb I I Pb I I Pb I I Pb I I Pb I I Pb I I Pb I I Pb I I Pb I I Pb I I Pb I I Pb I I Pb I I Pb I I Pb I I Pb I I Pb I I Pb I I Pb I I Pb I I Pb I I Pb I I Pb I I Pb I I Pb I I Pb I I Pb I Bi Ba Ba O O O O O O Sb Sb O O O O O O Ba Ba Bi Bi Ba Ba O O O O O O Sb Sb O O O O O O Ba Ba Bi Bi Ba Ba O O O O O O Sb Sb O O O O O O Ba Ba Bi Bi Ba Ba O O O O O O Sb Sb O O O O O O Ba Ba Bi Bi Ba Ba O O O O O O Sb Sb O O O O O O Ba Ba Bi Bi Ba Ba O O O O O O Sb Sb O O O O O O Ba Ba Bi Bi Ba Ba O O O O O O Sb Sb O O O O O O Ba Ba Bi Bi Ba Ba O O O O O O Sb Sb O O O O O O Ba Ba Bi", "substrate_atoms": 84, "positions_from_the_learned_potential_A": [[-6.86, -1.32, 6.88], [-4.57, -2.64, 8.77], [-6.86, -3.96, 10.64], [-4.57, -2.64, 13.97], [-6.85, -1.32, 15.85], [-6.85, -3.96, 17.73], [-6.85, -1.32, 21.03], [-4.57, -2.64, 22.91], [-6.85, -3.96, 24.8], [-4.56, -2.5, 28.06], [-6.87, -1.26, 29.98], [-6.8, -3.97, 31.8], [-9.14, 2.63, 6.88], [-6.86, 1.31, 8.77], [-9.14, -0.0, 10.64], [-6.85, 1.32, 13.97], [-9.14, 2.64, 15.85], [-9.14, 0.0, 17.73], [-9.14, 2.64, 21.03], [-6.85, 1.32, 22.91], [-9.14, 0.0, 24.8], [-6.85, 1.34, 28.11], [-9.23, 2.58, 29.88], [-9.14, 0.02, 31.89], [-4.57, 2.63, 6.88], [-2.29, 1.31, 8.77], [-4.57, -0.0, 10.64], [-2.28, 1.32, 13.97], [-4.57, 2.64, 15.85], [-4.57, 0.0, 17.73], [-4.57, 2.64, 21.03], [-2.28, 1.32, 22.91], [-4.57, 0.0, 24.8], [-2.3, 1.32, 28.14], [-4.57, 2.72, 29.96], [-4.52, 0.05, 31.9], [-6.86, 6.59, 6.88], [-4.57, 5.27, 8.77], [-6.86, 3.95, 10.64], [-4.57, 5.28, 13.97], [-6.85, 6.6, 15.85], [-6.85, 3.96, 17.73], [-6.85, 6.6, 21.03], [-4.57, 5.28, 22.91], [-6.85, 3.96, 24.8], [-4.51, 5.25, 28.04], [-6.87, 6.64, 29.71], [-7.04, 4.1, 31.66], [-9.14, -5.28, 6.88], [-9.14, 5.27, 8.77], [-2.29, 11.87, 10.64], [-9.14, 5.28, 13.97], [-9.14, -5.28, 15.85], [0.0, 0.0, 17.73], [-9.14, -5.28, 21.03], [-9.14, 5.28, 22.91], [0.0, 0.0, 24.8], [-9.22, 5.26, 28.05], [-9.15, -5.33, 30.0], [-2.29, 11.86, 31.92], [-2.29, 6.59, 6.88], [-9.14, -2.64, 8.77], [-2.29, 3.95, 10.64], [-9.14, -2.64, 13.97], [-2.28, 6.6, 15.85], [-2.28, 3.96, 17.73], [-2.28, 6.6, 21.03], [-9.14, -2.64, 22.91], [-2.28, 3.96, 24.8], [-9.01, -2.69, 28.09], [-2.15, 6.54, 29.89], [-2.26, 3.98, 31.89], [-2.29, -1.32, 6.88], [-2.29, 9.23, 8.77], [-4.57, 7.91, 10.64], [-2.28, 9.23, 13.97], [-2.28, -1.32, 15.85], [-4.57, 7.92, 17.73], [-2.28, -1.32, 21.03], [-2.28, 9.23, 22.91], [-4.57, 7.92, 24.8], [-2.35, 9.2, 28.05], [-2.25, -1.31, 29.96], [-4.48, 7.76, 31.71], [-4.05, 6.47, 53.6], [-9.44, -0.74, 52.51], [-4.47, -2.9, 52.41], [-6.94, -1.74, 52.35], [-6.13, -4.83, 52.42], [-4.51, -0.15, 52.48], [-4.0, 8.26, 52.54], [-1.47, -0.49, 52.52], [-10.52, 1.72, 52.5], [-7.48, 5.74, 51.35], [-2.95, 9.71, 51.41], [-6.69, 7.2, 50.25], [-5.4, -1.5, 50.14], [-9.1, 5.66, 50.15], [-2.18, 11.16, 50.26], [-2.18, 8.3, 50.19], [-4.61, 9.72, 50.35], [-4.06, 6.4, 50.02], [-7.56, -3.5, 50.35], [-9.77, -0.85, 48.89], [-4.08, -2.83, 48.86], [-7.49, 5.74, 47.67], [-2.92, 9.69, 47.67], [-3.72, -0.96, 47.58], [-4.89, 7.79, 47.59], [-1.29, 0.47, 47.58], [-8.29, -4.91, 47.58], [-8.32, -2.1, 47.59], [-5.86, -3.48, 47.58], [-4.06, 6.39, 46.43], [-7.49, -3.5, 46.43], [-3.26, 7.81, 45.28], [-2.09, -0.95, 45.28], [-5.69, 6.38, 45.28], [-6.69, -2.08, 45.28], [-6.66, -4.9, 45.28], [-9.12, -3.52, 45.28], [-9.77, -0.86, 45.2], [-4.06, -2.84, 45.2], [-7.49, 5.74, 43.98], [-2.92, 9.69, 43.98], [-4.06, 6.4, 42.76], [-7.49, -3.5, 42.76], [-2.58, 11.57, 42.68], [-10.6, 0.54, 42.68], [-8.15, -0.85, 42.68], [-7.15, 7.62, 42.68], [-4.89, -1.44, 42.68], [-4.72, 9.05, 42.68], [-9.78, -0.86, 41.53], [-4.06, -2.84, 41.53], [-7.83, -5.38, 40.37], [-8.95, -2.26, 40.37], [-2.26, 7.04, 40.37], [-3.26, -1.42, 40.37], [-5.52, 7.63, 40.37], [-5.69, -2.86, 40.37], [-7.49, 5.73, 40.29], [-2.92, 9.69, 40.29], [-4.03, 6.39, 39.07], [-7.52, -3.47, 39.04], [-9.74, -0.8, 37.52], [-4.06, -2.9, 37.94], [-7.22, -1.63, 37.71], [-6.06, -4.71, 37.64], [-4.72, -0.35, 37.77], [-3.68, 8.19, 37.68], [-1.57, -0.91, 37.86], [-10.43, 1.89, 37.73], [-7.47, 5.7, 36.56], [-2.96, 9.7, 36.59], [-6.48, 7.16, 35.41], [-5.6, -1.85, 35.54], [-9.02, 5.57, 35.44], [-2.39, 11.27, 35.6], [-2.05, 8.44, 35.45], [-4.82, 9.67, 35.55], [-3.66, 6.47, 35.42], [-7.8, -3.78, 35.44], [-4.16, -2.86, 34.42], [-2.91, 0.53, 53.6], [-8.3, -6.68, 52.51], [-5.61, 3.04, 52.41], [-8.08, 4.19, 52.35], [-7.28, 1.11, 52.42], [-5.65, 5.79, 52.48], [-2.86, 2.32, 52.54], [-2.62, 5.45, 52.52], [-9.38, -4.22, 52.5], [-6.34, -0.2, 51.35], [-1.8, 3.77, 51.41], [-5.55, 1.27, 50.25], [-6.54, 4.44, 50.14], [-7.96, -0.28, 50.15], [-1.04, 5.22, 50.26], [-1.04, 2.37, 50.19], [-3.47, 3.79, 50.35], [-2.92, 0.46, 50.02], [-8.7, 2.44, 50.35], [-8.63, -6.79, 48.89], [-5.23, 3.1, 48.86], [-6.35, -0.2, 47.67], [-1.78, 3.76, 47.67], [-4.87, 4.98, 47.58], [-3.75, 1.86, 47.59], [-2.44, 6.41, 47.58], [-9.44, 1.02, 47.58], [-9.46, 3.84, 47.59], [-7.01, 2.45, 47.58], [-2.92, 0.46, 46.43], [-8.63, 2.44, 46.43], [-2.12, 1.88, 45.28], [-3.24, 4.99, 45.28], [-4.55, 0.44, 45.28], [-7.83, 3.86, 45.28], [-7.81, 1.03, 45.28], [-10.26, 2.42, 45.28], [-8.63, -6.8, 45.2], [-5.2, 3.1, 45.2], [-6.35, -0.2, 43.98], [-1.78, 3.76, 43.98], [-2.92, 0.46, 42.76], [-8.63, 2.44, 42.76], [-1.44, 5.64, 42.68], [-9.46, -5.4, 42.68], [-9.29, 5.09, 42.68], [-6.01, 1.68, 42.68], [-6.03, 4.5, 42.68], [-3.58, 3.11, 42.68], [-8.63, -6.8, 41.53], [-5.21, 3.1, 41.53], [-8.97, 0.56, 40.37], [-10.09, 3.67, 40.37], [-1.12, 1.1, 40.37], [-4.4, 4.52, 40.37], [-4.38, 1.69, 40.37], [-6.83, 3.08, 40.37], [-6.35, -0.2, 40.29], [-1.78, 3.76, 40.29], [-2.94, 0.43, 39.04], [-8.61, 2.41, 39.02], [-8.59, -6.82, 37.71], [-5.18, 3.13, 37.97], [-8.22, 4.33, 37.83], [-6.99, 1.19, 37.95], [-5.84, 5.78, 37.67], [-2.56, 2.25, 37.66], [-2.73, 5.03, 37.84], [-9.32, -4.12, 37.84], [-6.33, -0.19, 36.62], [-1.78, 3.76, 36.61], [-5.16, 1.22, 35.64], [-6.61, 4.0, 35.59], [-7.88, 0.11, 35.54], [-1.17, 5.31, 35.63], [-0.81, 2.49, 35.52], [-3.58, 3.73, 35.5], [-2.43, 0.56, 35.39], [-9.07, 2.5, 35.25], [-5.2, 2.94, 34.47]], "relaxed_positions_A": [[-6.86, -1.32, 6.88], [-4.57, -2.64, 8.77], [-6.86, -3.96, 10.64], [-4.57, -2.64, 13.97], [-6.85, -1.32, 15.85], [-6.85, -3.96, 17.73], [-6.85, -1.32, 21.03], [-4.57, -2.64, 22.91], [-6.85, -3.96, 24.8], [-4.57, -2.47, 28.09], [-6.88, -1.25, 30.05], [-6.79, -3.97, 31.81], [-9.14, 2.63, 6.88], [-6.86, 1.31, 8.77], [-9.14, -0.0, 10.64], [-6.85, 1.32, 13.97], [-9.14, 2.64, 15.85], [-9.14, 0.0, 17.73], [-9.14, 2.64, 21.03], [-6.85, 1.32, 22.91], [-9.14, 0.0, 24.8], [-6.85, 1.37, 28.16], [-9.25, 2.58, 29.98], [-9.15, 0.01, 31.97], [-4.57, 2.63, 6.88], [-2.29, 1.31, 8.77], [-4.57, -0.0, 10.64], [-2.28, 1.32, 13.97], [-4.57, 2.64, 15.85], [-4.57, 0.0, 17.73], [-4.57, 2.64, 21.03], [-2.28, 1.32, 22.91], [-4.57, 0.0, 24.8], [-2.33, 1.35, 28.19], [-4.58, 2.73, 30.05], [-4.51, 0.04, 31.91], [-6.86, 6.59, 6.88], [-4.57, 5.27, 8.77], [-6.86, 3.95, 10.64], [-4.57, 5.28, 13.97], [-6.85, 6.6, 15.85], [-6.85, 3.96, 17.73], [-6.85, 6.6, 21.03], [-4.57, 5.28, 22.91], [-6.85, 3.96, 24.8], [-4.5, 5.24, 28.07], [-6.87, 6.65, 29.73], [-7.08, 4.16, 31.69], [-9.14, -5.28, 6.88], [-9.14, 5.27, 8.77], [-2.29, 11.87, 10.64], [-9.14, 5.28, 13.97], [-9.14, -5.28, 15.85], [0.0, 0.0, 17.73], [-9.14, -5.28, 21.03], [-9.14, 5.28, 22.91], [0.0, 0.0, 24.8], [-9.23, 5.24, 28.07], [-9.15, -5.35, 30.09], [-2.3, 11.85, 32.0], [-2.29, 6.59, 6.88], [-9.14, -2.64, 8.77], [-2.29, 3.95, 10.64], [-9.14, -2.64, 13.97], [-2.28, 6.6, 15.85], [-2.28, 3.96, 17.73], [-2.28, 6.6, 21.03], [-9.14, -2.64, 22.91], [-2.28, 3.96, 24.8], [-8.98, -2.71, 28.12], [-2.12, 6.53, 29.96], [-2.23, 3.99, 31.96], [-2.29, -1.32, 6.88], [-2.29, 9.23, 8.77], [-4.57, 7.91, 10.64], [-2.28, 9.23, 13.97], [-2.28, -1.32, 15.85], [-4.57, 7.92, 17.73], [-2.28, -1.32, 21.03], [-2.28, 9.23, 22.91], [-4.57, 7.92, 24.8], [-2.35, 9.19, 28.07], [-2.23, -1.3, 30.01], [-4.47, 7.75, 31.7], [-4.06, 6.47, 53.58], [-9.45, -0.74, 52.49], [-4.48, -2.9, 52.39], [-6.95, -1.74, 52.33], [-6.14, -4.83, 52.4], [-4.52, -0.15, 52.46], [-4.01, 8.26, 52.52], [-1.48, -0.49, 52.5], [-10.53, 1.72, 52.48], [-7.49, 5.74, 51.33], [-2.95, 9.71, 51.39], [-6.7, 7.2, 50.23], [-5.4, -1.5, 50.12], [-9.11, 5.66, 50.13], [-2.19, 11.16, 50.24], [-2.19, 8.3, 50.17], [-4.62, 9.72, 50.33], [-4.07, 6.4, 50.0], [-7.56, -3.5, 50.33], [-9.78, -0.85, 48.87], [-4.09, -2.83, 48.84], [-7.5, 5.74, 47.65], [-2.93, 9.69, 47.65], [-3.73, -0.96, 47.56], [-4.9, 7.79, 47.57], [-1.3, 0.47, 47.56], [-8.3, -4.91, 47.56], [-8.32, -2.1, 47.57], [-5.87, -3.48, 47.56], [-4.07, 6.39, 46.41], [-7.5, -3.5, 46.41], [-3.27, 7.81, 45.26], [-2.1, -0.95, 45.26], [-5.7, 6.38, 45.25], [-6.7, -2.08, 45.26], [-6.67, -4.9, 45.26], [-9.12, -3.52, 45.25], [-9.78, -0.86, 45.17], [-4.07, -2.84, 45.17], [-7.5, 5.74, 43.96], [-2.93, 9.69, 43.96], [-4.07, 6.4, 42.74], [-7.5, -3.5, 42.74], [-2.59, 11.57, 42.66], [-10.61, 0.54, 42.66], [-8.16, -0.85, 42.66], [-7.16, 7.62, 42.66], [-4.9, -1.44, 42.66], [-4.73, 9.05, 42.66], [-9.78, -0.86, 41.5], [-4.07, -2.84, 41.5], [-7.84, -5.38, 40.35], [-8.96, -2.26, 40.35], [-2.27, 7.04, 40.35], [-3.27, -1.42, 40.35], [-5.53, 7.63, 40.35], [-5.7, -2.86, 40.35], [-7.5, 5.73, 40.27], [-2.93, 9.69, 40.27], [-4.03, 6.4, 39.08], [-7.53, -3.47, 39.06], [-9.75, -0.81, 37.51], [-4.07, -2.89, 37.92], [-7.21, -1.65, 37.66], [-6.07, -4.73, 37.62], [-4.73, -0.32, 37.75], [-3.67, 8.21, 37.7], [-1.59, -0.89, 37.8], [-10.43, 1.91, 37.71], [-7.48, 5.71, 36.53], [-2.94, 9.7, 36.57], [-6.51, 7.17, 35.35], [-5.56, -1.85, 35.51], [-9.01, 5.58, 35.39], [-2.38, 11.24, 35.55], [-2.06, 8.4, 35.45], [-4.81, 9.62, 35.5], [-3.72, 6.45, 35.49], [-7.78, -3.73, 35.48], [-4.15, -2.86, 34.38], [-2.91, 0.53, 53.58], [-8.3, -6.68, 52.49], [-5.62, 3.04, 52.39], [-8.09, 4.19, 52.33], [-7.28, 1.11, 52.4], [-5.66, 5.79, 52.46], [-2.87, 2.32, 52.52], [-2.62, 5.45, 52.5], [-9.39, -4.22, 52.48], [-6.35, -0.2, 51.33], [-1.81, 3.77, 51.39], [-5.55, 1.27, 50.23], [-6.55, 4.44, 50.12], [-7.97, -0.28, 50.13], [-1.04, 5.22, 50.24], [-1.05, 2.37, 50.17], [-3.48, 3.79, 50.33], [-2.93, 0.46, 50.0], [-8.71, 2.44, 50.33], [-8.64, -6.79, 48.87], [-5.23, 3.1, 48.84], [-6.36, -0.2, 47.65], [-1.79, 3.76, 47.65], [-4.87, 4.98, 47.56], [-3.75, 1.86, 47.57], [-2.44, 6.41, 47.56], [-9.44, 1.02, 47.56], [-9.47, 3.84, 47.57], [-7.01, 2.45, 47.56], [-2.93, 0.46, 46.41], [-8.64, 2.44, 46.41], [-2.13, 1.88, 45.26], [-3.24, 4.99, 45.26], [-4.55, 0.44, 45.25], [-7.84, 3.86, 45.26], [-7.81, 1.03, 45.26], [-10.27, 2.42, 45.25], [-8.64, -6.8, 45.17], [-5.21, 3.1, 45.17], [-6.36, -0.2, 43.96], [-1.79, 3.76, 43.96], [-2.93, 0.46, 42.74], [-8.64, 2.44, 42.74], [-1.45, 5.64, 42.66], [-9.47, -5.4, 42.66], [-9.3, 5.09, 42.66], [-6.02, 1.68, 42.66], [-6.04, 4.5, 42.66], [-3.59, 3.11, 42.66], [-8.64, -6.8, 41.5], [-5.21, 3.1, 41.5], [-8.98, 0.56, 40.35], [-10.1, 3.67, 40.35], [-1.13, 1.1, 40.35], [-4.41, 4.52, 40.35], [-4.39, 1.69, 40.35], [-6.84, 3.08, 40.35], [-6.35, -0.2, 40.27], [-1.78, 3.76, 40.27], [-2.93, 0.44, 39.06], [-8.62, 2.41, 39.05], [-8.59, -6.81, 37.69], [-5.19, 3.13, 37.94], [-8.21, 4.29, 37.75], [-7.06, 1.19, 37.86], [-5.84, 5.8, 37.61], [-2.56, 2.27, 37.68], [-2.76, 5.05, 37.79], [-9.32, -4.09, 37.82], [-6.34, -0.2, 36.6], [-1.78, 3.76, 36.59], [-5.17, 1.24, 35.61], [-6.57, 4.03, 35.5], [-7.84, 0.05, 35.45], [-1.17, 5.29, 35.58], [-0.81, 2.47, 35.52], [-3.57, 3.7, 35.45], [-2.47, 0.53, 35.48], [-9.0, 2.52, 35.39], [-5.19, 2.93, 34.43]], "largest_force_eV_per_A": 0.024}, "notes_on_the_results": {"warnings": ["Ba₂BiSbO₆'s bare levels, and so the dipole, are those of its partly filled plane, and may be far from a real surface's. So may the line-up, where the crystals hardly bond.", "The comparison with measurements had no search of the whole zone, and took every spin–orbit shift from r²SCAN, so it doesn't test how the edges of PbI₂ and Ba₂BiSbO₆ are found here."], "why_null": "Values of valence_offset_eV, conduction_offset_eV, interface_dipole_eV and alignment that aren't known to be sound are left out."}, "run_times": ["structure search with the learned potential PET-MAD and D3 (244 atoms): 544 s on 16 vCPUs (AMD EPYC).", "r²SCAN+rVV10 potentials and edges of a bulk crystal in our DFT code, 2 runs (6 to 10 atoms): 5 s each on 16 vCPUs (AMD EPYC).", "HSE06 band edges of a bulk crystal in our DFT code, 2 runs (6 to 10 atoms): 11 to 16 s each on 16 vCPUs (AMD EPYC, Intel Xeon).", "r²SCAN+rVV10 relaxation of a slab in our DFT code, 3 runs (84 to 244 atoms): 67 to 2,592 s each on 16 vCPUs (Intel Xeon).", "r²SCAN+rVV10 single point of a slab in our DFT code, 3 runs (84 to 244 atoms): 75 to 925 s each on 16 vCPUs (Intel Xeon).", "HSE06 band edges of PbI₂, at listed points and over the zone, in our DFT code (6 atoms): 19 s on 16 vCPUs (Intel Xeon).", "HSE06 band edges of PbI₂ over the zone, without and with spin–orbit coupling, each started from r²SCAN, in our DFT code (6 atoms): 486 s on 16 vCPUs (Intel Xeon).", "HSE06 band edges of Ba₂BiSbO₆, at listed points and over the zone, in our DFT code (10 atoms): 13 s on 16 vCPUs (AMD EPYC).", "HSE06 band edges of Ba₂BiSbO₆ over the zone, without and with spin–orbit coupling, each started from r²SCAN, in our DFT code (10 atoms): 150 s on 16 vCPUs (Intel Xeon)."]}